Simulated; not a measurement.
{"formula": "Ba4Ga5", "space_group": "P6_3/mmc", "property": "plasma frequency and Fermi velocity", "method": {"name": "r²SCAN", "program": "The DFT code and BoltzTraP2 26.3.1", "known_error": "In our tests on 28 metals, its plasma frequencies missed the measured ones by 13% in the median and were mostly too high, most of all in the magnets Fe and FeSn, at 1.7 and 2.6 times the measured."}, "notes": ["BoltzTraP2 interpolated the bands from 10800 irreducible k-points. The sums over the Fermi surface are at 300 K, without spin–orbit coupling. The plasma frequency is Drude's, unscreened. All electrons are taken to have one mean free path λ, which isn't calculated. Correlations that make electrons heavier are left out."], "caution": "Some of these results are doubtful; see the notes after them.", "structure": {"cell": {"a": 6.012, "c": 17.541}, "sites": [["Ba", "4e", 0, 0, 0.1457], ["Ba", "4f", "1/3", "2/3", 0.0707], ["Ga", "4f", "1/3", "2/3", 0.6409], ["Ga", "6h", 0.4868, 0.9736, 0.25]], "relaxed_in": "r²SCAN", "starting_structure": "a guess, made by putting other elements into another crystal's structure, and relaxing or resizing it with learned potentials"}, "values": {"plasma_frequency_eV": 2.42, "rms_fermi_velocity_1e5_m_per_s": 3.77, "resistivity_times_mean_free_path_1e-16_ohm_m2": 34.3, "lowest_plasma_frequency_eV": 2.41, "highest_plasma_frequency_eV": 2.42, "resistivity_times_mean_free_path_along_best_axis_1e-16_ohm_m2": 32.2, "resistivity_times_mean_free_path_along_worst_axis_1e-16_ohm_m2": 39.4}, "ground_state": {"method": "r²SCAN", "program": "dft", "energy_above_hull_meV_per_atom": 41, "magnetic_order": "none", "kind_of_order_is_decided_in_this_method": false}, "notes_on_the_results": {"notes": ["The plasma frequency is 2.42 eV in the ab plane and 2.41 along c, with a root mean square of 2.42. On their own k-mesh, these sums have 0.48 states per eV and atom at the Fermi level.", "The resistivity times λ is 32.2 × 10⁻¹⁶ Ω m² in the ab plane and 39.4 along c, with a harmonic mean of 34.3.", "These figures aren't quite converged: between the two densest k-meshes that were used, the lowest, the middle and the highest plasma frequency differ by 0.36, 0.00 and 0.00 eV, and their root mean square by 5%.", "The remaining notes are on the crystal's structure and ground state.", "The magnetic order is undecided, since the lowest states are too close to rank with confidence."]}, "run_times": {"this_property": ["r²SCAN single point with band energies, 23 runs (18 atoms, 147 k-points): from 10 s (bands at 20 k-points) to 3.1 min (bands at 1,543 k-points) on 16 vCPUs, summing to 37 min.", "BoltzTraP2, band interpolation and Boltzmann transport, 6 runs (18 atoms, 9 bands): from 2 s (20 irreducible k-points) to 23 s (1,408 irreducible k-points) on 4 vCPUs (AMD EPYC), summing to 41 s.", "BoltzTraP2, band interpolation and Boltzmann transport, 2 runs (18 atoms, 9 bands): 92 s (3,751 irreducible k-points) and 19 min (10,800 irreducible k-points) on 32 vCPUs (AMD EPYC).", "Together these used 21 vCPU-hours."]}}